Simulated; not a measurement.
{"formula": "Zr2MnIr", "space_group": "P4/mmm", "property": "Bader charges", "method": {"name": "r²SCAN, with Bader's analysis of the density", "program": "our DFT code", "known_error": "In our tests on over 100 crystals, our DFT code's and VASP's mean charges of an element differed by 0.01 e in the median, and by about 0.3 e at most, in perchlorates, where our DFT code's match a calculation with all the electrons."}, "notes": ["A Bader charge is not an oxidation state: in a salt it's usually smaller, and in an alloy it also counts how the atoms share the space.", "Our own script averages the atoms' charges, and gives any maximum of the density on a bond between two like atoms of a non-metal or metalloid to those atoms.", "Electrons between the atoms, as in an electride, count as an atom's unless the density has a maximum there.", "The values leave out spin–orbit coupling.", "The remaining notes are on the crystal's structure and ground state.", "r²SCAN can give a metal moments that are too large, or that the real one lacks, and can choose the wrong order."], "caution": "The crystal's structure or ground state is in some doubt; see the notes after the results.", "values": {"mean_charges_e": {"Zr": 1.3, "Mn": -0.79, "Ir": -1.8}, "mean_basin_volumes_Å3": {"Zr": 14.9, "Mn": 19.2, "Ir": 23.7}}, "structure": {"cell": {"a": 3.197, "c": 7.104}, "sites": [["Zr", "2g", 0, 0, 0.2566], ["Mn", "1c", 0.5, 0.5, 0], ["Ir", "1d", 0.5, 0.5, 0.5]], "relaxed_in": "r²SCAN", "starting_structure": "a guess, made by putting other elements into a known structure and scaling its cell"}, "ground_state": {"method": "r²SCAN", "program": "our DFT code", "energy_above_hull_meV_per_atom": 131, "magnetic_order": "antiferromagnetic"}, "notes_on_the_results": {"notes": ["The remaining notes are on the crystal's structure and ground state.", "Against the structure on which the magnetic orders were first compared, the lowest one's relaxation strains the crystal by up to 5.1%."]}, "run_times": {"this_property": ["Our DFT code, r²SCAN single point with Bader charges (8 atoms, 676 k-points, spin-polarised): 42 s on 4 vCPUs (AMD EPYC)."]}}